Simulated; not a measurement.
{"formula": "Sr2SnO(PO4)2", "space_group": "C2/c", "property": "phonon spectrum", "method": {"name": "harmonic phonons by finite displacements in r²SCAN", "program": "The DFT code for the forces and phonopy 4.13 for the interpolation, with our own scripts for the force constants and sums", "known_error": "In our tests of r²SCAN on insulators without moments, the highest optical frequency at Γ, without any longitudinal shift, was typically 1.3% from the measured one (91 crystals) and the entropy at 298 K 1.2% (62), with nine in ten within about 6 and 4%, but one soft polar mode was 30% too low."}, "notes": ["The force constants are from frozen waves at 6 distinct wavevectors, on a superlattice that is at least 13 Å across.", "The LO–TO splitting is from Born charges and ε∞ found by perturbation theory with r²SCAN.", "The optical frequencies at Γ are without the shift of the longitudinal modes.", "The sums over the modes are given whether or not the crystal survives to each temperature, and leave out anharmonicity and thermal expansion.", "An instability between the calculated wavevectors could be missed, as could a weak one to a uniform strain.", "The Debye temperature is that of a Debye spectrum with the same mean frequency, and can lie far from the usual one, which rests on the sound waves.", "The dispersion's lines are in the reciprocal axes of the conventional cell, and run from Γ up to the wave that doubles the primitive cell. A point with * is interpolated, which is least sure for the lowest branches, and can make a real mode imaginary. At ζ = 0 the longitudinal modes have their shift for that direction.", "Wavevectors q are in the reciprocal axes of the conventional cell. After ≡ comes the shortest equivalent one.", "The values leave out spin–orbit coupling.", "The remaining notes are on the crystal's structure and ground state.", "The gap in r²SCAN is typically 20 to 30% too narrow, by our tests."], "structure": {"cell": {"a": 7.436, "b": 16.054, "c": 6.966, "beta": 121.38}, "sites": [["Sr", "4e", 0, 0.1251, 0.25], ["Sr", "4e", 0, 0.5398, 0.25], ["Sn", "4c", 0.25, 0.25, 0], ["P", "4e", 0, 0.337, 0.25], ["P", "4e", 0, 0.926, 0.25], ["O", "4e", 0, 0.6973, 0.25], ["O", "8f", 0.1091, 0.1324, 0.9617], ["O", "8f", 0.1113, 0.3923, 0.4586], ["O", "8f", 0.1574, 0.2765, 0.2347], ["O", "8f", 0.1688, 0.0212, 0.7497]], "relaxed_in": "r²SCAN", "starting_structure": "a guess, made by putting other elements into another crystal's structure, and relaxing or resizing it with learned potentials"}, "values": {"has_imaginary_modes": false, "highest_frequency_cm-1": 1177, "optical_frequencies_at_gamma_cm-1": [53, 63, 69, 78, 105, 106, 114, 123, 124, 126, 127, 133, 138, 148, 159, 165, 168, 170, 177, 180, 182, 190, 191, 193, 201, 211, 214, 221, 226, 230, 239, 243, 263, 270, 273, 288, 292, 297, 302, 308, 319, 386, 390, 397, 416, 451, 456, 476, 491, 503, 530, 534, 538, 548, 563, 573, 575, 576, 584, 599, 602, 606, 611, 712, 772, 910, 922, 931, 935, 945, 950, 959, 987, 1032, 1043, 1072, 1074, 1077, 1109, 1135, 1136], "highest_longitudinal_frequency_at_gamma_cm-1": 1177, "frequencies_at_zone_boundary_cm-1": {"q = (1, 0, 0) ≡ (0, 1, 0)": [38, 39, 55, 63, 71, 73, 81, 92, 101, 108, 116, 116, 126, 137, 141, 145, 149, 153, 154, 156, 164, 171, 177, 187, 188, 196, 203, 210, 214, 218, 223, 231, 235, 239, 252, 268, 280, 289, 289, 291, 298, 304, 311, 324, 388, 388, 394, 432, 444, 459, 483, 495, 505, 536, 536, 537, 549, 561, 574, 576, 581, 586, 595, 610, 611, 613, 712, 772, 909, 923, 933, 944, 951, 953, 957, 986, 1046, 1048, 1071, 1074, 1119, 1130, 1136, 1137], "q = (1, 0, 1/2) ≡ (0, 1, 1/2)": [53, 53, 85, 85, 92, 92, 104, 104, 108, 108, 121, 121, 141, 141, 145, 145, 153, 153, 158, 158, 180, 180, 184, 184, 195, 195, 208, 208, 218, 218, 223, 223, 231, 231, 250, 250, 271, 271, 289, 289, 300, 300, 318, 318, 386, 386, 408, 408, 456, 456, 475, 475, 500, 500, 537, 537, 559, 559, 578, 578, 583, 583, 602, 602, 618, 618, 757, 757, 929, 929, 934, 934, 943, 943, 977, 977, 1038, 1038, 1063, 1063, 1126, 1126, 1139, 1139], "q = (1/2, 1/2, 0)": [55, 58, 74, 86, 86, 89, 95, 108, 115, 116, 127, 128, 133, 137, 140, 147, 154, 162, 168, 170, 174, 176, 181, 182, 188, 191, 196, 199, 207, 219, 221, 224, 234, 244, 249, 249, 275, 276, 288, 292, 298, 301, 307, 318, 389, 392, 404, 411, 453, 456, 482, 483, 501, 505, 550, 551, 557, 558, 565, 574, 583, 584, 598, 605, 608, 611, 753, 756, 916, 919, 934, 939, 947, 951, 988, 990, 1039, 1041, 1066, 1072, 1097, 1106, 1134, 1171], "q = (0, 0, 1/2)": [57, 57, 78, 78, 93, 93, 102, 102, 121, 121, 126, 126, 134, 134, 141, 141, 156, 156, 168, 168, 174, 174, 180, 180, 196, 196, 205, 205, 216, 216, 227, 227, 236, 236, 248, 248, 275, 275, 289, 289, 297, 297, 317, 317, 388, 388, 405, 405, 458, 458, 473, 473, 499, 499, 537, 537, 561, 561, 577, 577, 578, 578, 605, 605, 617, 617, 757, 757, 923, 923, 939, 939, 950, 950, 977, 977, 1038, 1038, 1077, 1077, 1114, 1114, 1136, 1136], "q = (1/2, 1/2, 1/2)": [60, 68, 68, 78, 82, 90, 97, 98, 101, 108, 114, 119, 126, 138, 145, 146, 150, 156, 160, 165, 167, 176, 183, 188, 193, 194, 200, 200, 212, 218, 223, 227, 231, 235, 247, 264, 273, 276, 290, 292, 295, 308, 311, 328, 389, 392, 404, 407, 457, 459, 466, 486, 491, 520, 549, 553, 555, 561, 564, 572, 584, 585, 595, 608, 610, 624, 726, 772, 926, 929, 933, 940, 946, 954, 965, 989, 1041, 1056, 1069, 1073, 1076, 1102, 1155, 1159]}, "dispersion_cm-1": {"(ζ, 0, 0)": {"ζ = 0": [0, 0, 0, 58, 63, 73, 78, 106, 112, 114, 123, 124, 126, 127, 133, 138, 148, 162, 165, 168, 170, 180, 182, 189, 190, 193, 198, 211, 211, 217, 221, 230, 239, 243, 256, 263, 270, 273, 288, 297, 298, 303, 319, 322, 386, 390, 397, 416, 451, 456, 476, 491, 503, 530, 534, 545, 561, 563, 573, 575, 576, 584, 599, 602, 606, 611, 712, 794, 910, 923, 931, 935, 945, 959, 987, 987, 1032, 1043, 1074, 1077, 1091, 1109, 1135, 1167], "ζ = 1/2*": [52, 55, 74, 85, 90, 95, 101, 104, 113, 116, 125, 128, 134, 134, 140, 146, 151, 161, 168, 171, 173, 177, 184, 186, 186, 190, 197, 201, 211, 212, 223, 225, 235, 242, 248, 250, 274, 274, 291, 293, 299, 300, 305, 318, 390, 391, 402, 413, 451, 457, 479, 489, 498, 504, 550, 551, 557, 559, 563, 575, 583, 583, 598, 605, 609, 611, 753, 756, 917, 917, 934, 940, 947, 951, 988, 991, 1040, 1040, 1066, 1072, 1097, 1106, 1134, 1171], "ζ = 1": [38, 39, 55, 63, 71, 73, 81, 92, 101, 108, 116, 116, 126, 137, 141, 145, 149, 153, 154, 156, 164, 171, 177, 187, 188, 196, 203, 210, 214, 218, 223, 231, 235, 239, 252, 268, 280, 289, 289, 291, 298, 304, 311, 324, 388, 388, 394, 432, 444, 459, 483, 495, 505, 536, 536, 537, 549, 561, 574, 576, 581, 586, 595, 610, 611, 613, 712, 772, 909, 923, 933, 944, 951, 953, 957, 986, 1046, 1048, 1071, 1074, 1119, 1130, 1136, 1137]}, "(0, ζ, 0)": {"ζ = 0": [0, 0, 0, 54, 63, 69, 78, 105, 106, 114, 124, 125, 126, 127, 133, 138, 148, 159, 165, 168, 177, 180, 182, 188, 190, 191, 193, 201, 214, 221, 226, 227, 239, 243, 252, 263, 273, 273, 288, 292, 302, 308, 319, 330, 386, 390, 397, 418, 451, 461, 476, 491, 505, 534, 538, 544, 548, 563, 575, 576, 583, 584, 601, 606, 610, 611, 712, 772, 910, 922, 931, 945, 950, 952, 959, 987, 1032, 1069, 1072, 1074, 1109, 1133, 1135, 1136], "ζ = 1/2*": [25, 29, 57, 63, 67, 72, 75, 90, 101, 112, 113, 115, 122, 134, 140, 141, 147, 156, 164, 169, 171, 175, 179, 184, 193, 193, 200, 204, 213, 219, 227, 231, 235, 239, 253, 266, 276, 279, 287, 292, 300, 306, 322, 323, 386, 389, 395, 424, 449, 459, 480, 493, 505, 535, 538, 541, 548, 562, 574, 576, 581, 586, 597, 610, 610, 611, 712, 772, 910, 923, 932, 944, 951, 952, 958, 986, 1036, 1061, 1071, 1074, 1114, 1132, 1136, 1137], "ζ = 1": [38, 39, 55, 63, 71, 73, 81, 92, 101, 108, 116, 116, 126, 137, 141, 145, 149, 153, 154, 156, 164, 171, 177, 187, 188, 196, 203, 210, 214, 218, 223, 231, 235, 239, 252, 268, 280, 289, 289, 291, 298, 304, 311, 324, 388, 388, 394, 432, 444, 459, 483, 495, 505, 536, 536, 537, 549, 561, 574, 576, 581, 586, 595, 610, 611, 613, 712, 772, 909, 923, 933, 944, 951, 953, 957, 986, 1046, 1048, 1071, 1074, 1119, 1130, 1136, 1137]}, "(0, 0, ζ)": {"ζ = 0": [0, 0, 0, 63, 66, 78, 81, 105, 106, 114, 123, 124, 127, 127, 133, 138, 148, 160, 165, 168, 170, 178, 180, 182, 190, 193, 197, 211, 213, 221, 225, 230, 239, 243, 259, 263, 270, 273, 288, 297, 301, 305, 311, 319, 386, 390, 397, 416, 451, 456, 476, 491, 503, 530, 534, 538, 556, 563, 573, 575, 576, 584, 599, 606, 609, 611, 712, 794, 910, 931, 935, 939, 945, 959, 969, 987, 1032, 1043, 1074, 1077, 1109, 1119, 1135, 1140], "ζ = 1/4*": [42, 49, 59, 66, 73, 89, 100, 106, 112, 115, 117, 124, 125, 128, 146, 149, 151, 153, 163, 169, 169, 174, 182, 186, 187, 192, 200, 212, 213, 216, 228, 232, 240, 244, 246, 262, 272, 273, 286, 292, 300, 306, 308, 319, 386, 389, 401, 412, 453, 456, 471, 492, 493, 517, 536, 538, 558, 564, 574, 576, 577, 582, 600, 608, 611, 615, 726, 784, 914, 930, 938, 938, 944, 961, 967, 984, 1034, 1045, 1062, 1097, 1098, 1120, 1136, 1138], "ζ = 1/2": [57, 57, 78, 78, 93, 93, 102, 102, 121, 121, 126, 126, 134, 134, 141, 141, 156, 156, 168, 168, 174, 174, 180, 180, 196, 196, 205, 205, 216, 216, 227, 227, 236, 236, 248, 248, 275, 275, 289, 289, 297, 297, 317, 317, 388, 388, 405, 405, 458, 458, 473, 473, 499, 499, 537, 537, 561, 561, 577, 577, 578, 578, 605, 605, 617, 617, 757, 757, 923, 923, 939, 939, 950, 950, 977, 977, 1038, 1038, 1077, 1077, 1114, 1114, 1136, 1136]}}, "density_of_states": {"bin_width_cm-1": 100, "percent_of_modes": [8, 23, 17, 7, 7, 12, 4, 2, 0, 10, 5, 4]}, "mean_frequency_cm-1": 443, "mean_frequency_by_element_cm-1": {"Sr": 125, "Sn": 211, "P": 641, "O": 496}, "debye_temperature_of_the_mean_frequency_K": 850, "widest_gap_cm-1": 108, "branch_groups": [{"branches": 44, "range_cm-1": [0, 349], "kinetic_energy_percent": {"O": 51, "Sr": 27, "Sn": 12}}, {"branches": 4, "range_cm-1": [385, 432], "kinetic_energy_percent": {"O": 98}}, {"branches": 14, "range_cm-1": [444, 586], "kinetic_energy_percent": {"O": 83, "P": 14}}, {"branches": 4, "range_cm-1": [595, 624], "kinetic_energy_percent": {"O": 75, "P": 23}}, {"branches": 2, "range_cm-1": [712, 801], "kinetic_energy_percent": {"O": 91}}, {"branches": 8, "range_cm-1": [909, 997], "kinetic_energy_percent": {"O": 79, "P": 21}}, {"branches": 8, "range_cm-1": [1032, 1177], "kinetic_energy_percent": {"O": 59, "P": 40}}], "zero_point_energy_meV_per_atom": 82.4, "vibrational_free_energy_meV_per_atom": {"50 K": 82, "100 K": 80, "200 K": 71, "298 K": 55, "600 K": -28, "1000 K": -190}, "vibrational_entropy_J_per_K_mol_atoms": {"50 K": 1.5, "100 K": 5.3, "200 K": 12.8, "298 K": 19.0, "600 K": 32.8, "1000 K": 44.6}, "isochoric_heat_capacity_J_per_K_mol_atoms": {"50 K": 3.2, "100 K": 8.0, "200 K": 13.8, "298 K": 17.2, "600 K": 22.0, "1000 K": 23.7}, "isochoric_specific_heat_at_298_K_J_per_g_K": 0.482, "mean_on_site_force_constant_N_per_m": {"Sr": 100, "Sn": 448, "P": 1003, "O": 321}, "rms_displacement_along_one_axis_at_298_K_Å": {"Sr": 0.097, "Sn": 0.065, "P": 0.069, "O": 0.096}, "rms_displacement_along_one_axis_at_0_K_Å": {"Sr": 0.043, "Sn": 0.031, "P": 0.04, "O": 0.059}, "rms_displacement_by_axis_at_298_K_Å": {"Sr": {"a": 0.088, "b": 0.084, "c": 0.105}, "Sn": {"a": 0.068, "b": 0.064, "c": 0.068}, "P": {"a": 0.07, "b": 0.066, "c": 0.072}, "O": {"a": 0.098, "b": 0.09, "c": 0.098}}}, "ground_state": {"method": "r²SCAN", "program": "dft", "energy_above_hull_meV_per_atom": 0, "magnetic_order": "none"}, "notes_on_the_results": {"notes": ["The zone's boundary is listed only where a wave doubles the cell. The softest mode there has 76% of its kinetic energy on Sr and 19% on O. Sr moves furthest."]}, "run_times": {"this_property": ["r²SCAN single point (28 atoms, 32 k-points): 21 s on 4 vCPUs (AMD EPYC).", "r²SCAN single point, 205 runs: from 8 s (28 atoms, 32 k-points) to 25 s (56 atoms, 16 k-points) on 16 vCPUs, summing to 53 min.", "r²SCAN DFPT permittivity and Born charges with their ground state (28 atoms, 36 k-points, further k-points of its own for the field's response): 16 s on 16 vCPUs (AMD EPYC).", "phonopy, phonon spectrum and thermal properties from given force constants (28 atoms): 14 s on 4 vCPUs (AMD EPYC).", "phonopy, phonon density of states from given force constants (28 atoms): 7 s on 4 vCPUs (AMD EPYC).", "phonopy, phonon dispersion from given force constants (28 atoms): 2 s on 4 vCPUs (AMD EPYC).", "Together these used 14 vCPU-hours."]}}